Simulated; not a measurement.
{"formula": "BaGaO(BO3)", "space_group": "Pccn", "property": "Bader charges", "method": {"name": "r²SCAN, with Bader's analysis of the density", "program": "our DFT code", "known_error": "In our tests on over 100 crystals, our DFT code's and VASP's mean charges of an element differed by 0.01 e in the median, and by about 0.3 e at most, in perchlorates, where our DFT code's match a calculation with all the electrons."}, "notes": ["Sites are numbered by element in the order of the structure's list, and are given only where an element's atoms differ by 0.05 e or more.", "A Bader charge is not an oxidation state: in a salt it's usually smaller, and in an alloy it also counts how the atoms share the space.", "Our own script averages the atoms' charges, and gives any maximum of the density on a bond between two like atoms of a non-metal or metalloid to those atoms.", "The remaining notes are on the crystal's structure and ground state.", "The gap in r²SCAN is typically 20 to 30% too narrow, by our tests."], "values": {"mean_charges_e": {"Ba": 1.65, "Ga": 1.93, "B": 2.41, "O": -1.5}, "charges_of_unlike_sites_e": {"O1": -1.52, "O2": -1.52, "O3": -1.6, "O4": -1.35}, "mean_basin_volumes_Å3": {"Ba": 24.7, "Ga": 9.0, "B": 1.8, "O": 17.6}}, "structure": {"cell": {"a": 9.36, "b": 15.805, "c": 5.94}, "sites": [["Ba", "8e", 0.1146, 0.1458, 0.1218], ["Ga", "8e", 0.2439, 0.5559, 0.1266], ["B", "8e", 0.0266, 0.6435, 0.8698], ["O", "8e", 0.0848, 0.6211, 0.0764], ["O", "8e", 0.0968, 0.6237, 0.6712], ["O", "8e", 0.1014, 0.1847, 0.6359], ["O", "8e", 0.2238, 0.0105, 0.8779]], "relaxed_in": "r²SCAN", "starting_structure": "a guess, made by putting other elements into another crystal's structure, and relaxing or resizing it with learned potentials"}, "ground_state": {"method": "r²SCAN", "program": "our DFT code", "energy_above_hull_meV_per_atom": 2, "magnetic_order": "none"}, "notes_on_the_results": {"notes": ["The basins leave out 4% of the cell, where the density is under 0.001 electrons per bohr³."]}, "run_times": {"this_property": ["Our DFT code, r²SCAN single point with Bader charges (56 atoms, 48 k-points): 56 s on 16 vCPUs (AMD EPYC)."]}}